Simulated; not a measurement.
{"material": "Cmcm MgTi₂O₅(001) on I-42d ZnSnSb₂(110)", "family": "junctions of semiconductors and insulators", "design": {"substrate": "ZnSnSb2", "film": "MgTi2O5", "fit": 1}, "method": "One abrupt interface between two stoichiometric slabs in vacuum, at 0 K, with the film strained to the substrate. Indices are on the axes of each space group's standard setting. Each crystal was relaxed beforehand in r²SCAN+rVV10 in VASP. The learned potential PET-MAD ranked its faces and endings, and with D3 chose the arrangement, and but for magnetic metals and some other magnets set the film's thinning and inner displacements and each slab's far face, which DFT holds as they are. r²SCAN+rVV10 in our DFT code (PAW, 480 eV, dipole correction) relaxed up to 6 Å on each side of the interface, and the same atoms of each slab alone, for up to three pairs of endings. The values are those of the pair with the highest work of separation less the cost of its two cuts, which is the potential's less what the bare slabs gain in DFT. Band edges are those of the unstrained bulk crystals in HSE06, plus any spin–orbit shift from r²SCAN in VASP, lined up by the atoms' potentials in each slab's middle, and followed to the interface along any field there.", "check_against_measurements": {"summary": "The valence offsets were compared with published measurements on 103 pairs, whatever face was measured, and the conduction offsets on 40, many of them derived from measured gaps. They were 0.91 and 0.93 eV off (root mean square). Half of the valence offsets were within 0.38 eV, but 19 missed by over 1 eV, and the worst by 3.9 eV. Sorted afterwards, those with a face that is said to be made neutral by a partly filled plane, or with a warning of a field, did no better than predicting no change, and those with a gap of over 6 eV were about 1.2 eV off. The work and the dipole are unchecked. About a fifth of the library was added after this comparison: most of its magnets, ordered alloys and semimetals, every crystal of over 24 atoms, and those with Pr, Nd or a noble gas.", "properties": {"valence offset": {"bar": "missed, with a mean error in a change of 0.92 eV, against a bar of 0.35 and 1.76 for predicting no change", "least_change_taken_as_resolved": "0.95 eV"}, "conduction offset": {"bar": "missed, with a mean error in a change of 0.70 eV, against a bar of 0.35 and 1.42 for predicting no change", "least_change_taken_as_resolved": "0.95 eV"}}}, "known_limit": "Our DFT code often warns that a k-mesh, which is shifted off Γ, lacks the crystal's symmetry. For 107 bulk crystals with that warning, the HSE06 gaps were within 0.1 eV of VASP's. Its effect on the slabs is untested.", "warnings": ["Nothing tests how far the two crystals would react in time, or whether this interface could be grown. Other faces, endings or oxygen contents can give very different values."], "caution": "Some of these results are doubtful; see the notes after them.", "substrate": {"formula": "ZnSnSb2", "space_group": "I-42d", "lattice_lengths_A": [6.287, 6.287, 12.616], "face": "(110)", "cells_in_the_ending": 1, "outer_planes_before_relaxing": "ZnSnSb₂, ZnSnSb₂ at 2.3 Å", "on_the_relaxed_bare_face": "each element's outermost atom lies at a depth of 0.0 Å for Sb, 0.8 Å for Sn and 0.8 Å for Zn", "hse06_gap_eV": 0.36, "r2scan_rvv10_gap_without_spin_orbit_coupling_eV": 0.23, "spin_orbit_coupling_included": true, "bare_ionisation_energy_eV": 4.6, "bare_electron_affinity_eV": 4.24}, "film": {"formula": "MgTi2O5", "space_group": "Cmcm", "lattice_lengths_A": [3.732, 9.705, 9.969], "face": "(001)", "cells_in_the_ending": 1, "outer_planes_before_relaxing": "MgO, O at 1.4 Å, TiO at 1.8 Å", "on_the_relaxed_bare_face": "each element's outermost atom lies at a depth of 0.0 Å for O, 0.1 Å for Mg and 1.7 Å for Ti", "note": "The lattice lengths are the unstrained crystal's, and the bare levels the strained film's.", "hse06_gap_eV": 4.45, "r2scan_rvv10_gap_without_spin_orbit_coupling_eV": 3.23, "spin_orbit_coupling_included": false, "bare_ionisation_energy_eV": 6.19, "bare_electron_affinity_eV": 1.74}, "fit": "6 cells of MgTi₂O₅(001) on 2 of ZnSnSb₂(110), with [100] along [1-11], in 112.2 Å² and 272 atoms; the film is strained by +4.4% and −1.1% in the plane and −1.1% along its normal", "values": {"valence_offset_eV": -3.66, "conduction_offset_eV": 0.43, "work_of_separation_J_per_m2": 0.43, "shortest_distance_across_A": 2.01, "interface_dipole_eV": -2.07, "alignment": "straddling (type I), with the lower conduction edge in ZnSnSb₂ and the higher valence edge in ZnSnSb₂"}, "standard_errors": {"work_of_separation_J_per_m2": 0.02, "valence_offset_eV": 0.13, "conduction_offset_eV": 0.13, "interface_dipole_eV": 0.8, "shortest_distance_across_A": 0.02}, "definitions": {"valence_offset_eV": "The film's valence edge less the substrate's.", "conduction_offset_eV": "The film's conduction edge less the substrate's.", "work_of_separation_J_per_m2": "The energy to part the interface into two relaxed slabs, with the film still strained.", "shortest_distance_across_A": "The shortest distance between an atom of the substrate and one of the film.", "interface_dipole_eV": "How far joining raises the film's levels against the substrate's, from where a common vacuum level puts them.", "standard_errors": "Rough allowances for tied endings, a field in a slab, charge in r²SCAN's bands or a semimetal's gap on the k-mesh. They aren't statistical, and leave out the method's own error."}, "search": ["the learned potential PET-MAD, with D3's dispersion, relaxed 32 placings of 2 pairs of endings, and has a work of separation of 0.42 J/m² for this one", "ZnSnSb₂ ends, before relaxing and in one cell of its face, in ZnSnSb₂, ZnSnSb₂ at 2.3 Å", "MgTi₂O₅ ends, before relaxing and in one cell of its face, in MgO, O at 1.4 Å, TiO at 1.8 Å"], "other_endings": ["in the same DFT with MgTi₂O₅ ending in O, TiO at 0.5 Å, TiO at 1.8 Å, O at 2.3 Å, which ranks 0.03 J/m² behind: valence offset −3.91 eV, conduction offset +0.17 eV, dipole −0.47 eV and work of separation 0.40 J/m², with a bare ionisation energy of 8.05 eV for MgTi₂O₅ and O–Zn nearest across (its joined cell's furthest atom, of O, moved 1.23 Å; less sure, for charge in r²SCAN's own bands, a rearranged joined cell and the start of a reaction or of mixing)", "another pair of endings ties with the first, in this ranking or in the potential's alone, so its values could have come first"], "bonding": "shortest distance across 2.01 Å (O–Zn, the film's atom first); contacts within 1.17 times their covalent radii and 0.7 Å of both atoms' shortest: O–Zn 0.9 per nm² at 2.01 Å, O–Sn 0.9 per nm² at 2.16 Å, O–Sb 0.9 per nm² at 2.17 Å, Mg–Sb 2.7 per nm² at 2.75–3.06 Å, Mg–Sn 0.9 per nm² at 2.96 Å", "structure": {"cell_A": [[7.717, 0.0, 0.0], [2.527, 14.536, 0.0], [0.0, 0.0, 56.0]], "symbols": "Sb Zn Sn Sb Sb Zn Sn Sb Sb Zn Sn Sb Sb Zn Sn Sb Sb Zn Sn Sb Sb Zn Sn Sb Sb Zn Sn Sb Sb Zn Sn Sb Sb Zn Sn Sb Sb Zn Sn Sb Sb Zn Sn Sb Sb Zn Sn Sb Sb Zn Sn Sb Sb Zn Sn Sb Sb Zn Sn Sb Sb Zn Sn Sb Sb Zn Sn Sb Sb Zn Sn Sb Sb Zn Sn Sb Sb Zn Sn Sb O Ti O O Ti O Mg O O Ti O O Ti O Mg O O Ti O O Ti O Mg O O Ti O O Ti O Mg O O Ti O O Ti O Mg O O Ti O O Ti O Mg O O Ti O O Ti O Mg O O Ti O O Ti O Mg O O Ti O O Ti O Mg O O Ti O O Ti O Mg O O Ti O O Ti O Mg O O Ti O O Ti O Mg O O Ti O O Ti O Mg O O Ti O O Ti O Mg O O Ti O O Ti O Mg O O Ti O O Ti O Mg O O Ti O O Ti O Mg O O Ti O O Ti O Mg O O Ti O O Ti O Mg O O Ti O O Ti O Mg O O Ti O O Ti O Mg O O Ti O O Ti O Mg O O Ti O O Ti O Mg O O Ti O O Ti O Mg O", "substrate_atoms": 80, "positions_from_the_learned_potential_A": [[3.66, 2.76, 7.62], [8.55, 7.48, 8.39], [6.1, 3.93, 8.38], [6.26, 6.55, 7.58], [2.65, 6.46, 9.97], [2.61, 14.47, 9.93], [2.55, 3.64, 10.07], [7.66, 2.57, 10.23], [6.33, 6.27, 12.16], [6.42, 3.63, 12.3], [3.86, 0.0, 12.3], [3.92, 2.82, 12.42], [7.78, 2.82, 14.4], [2.56, 3.63, 14.52], [0.0, 0.0, 14.52], [2.48, 6.26, 14.64], [3.78, 2.63, 16.63], [8.98, 7.27, 16.74], [6.42, 3.63, 16.74], [6.48, 6.46, 16.86], [2.62, 6.46, 18.85], [0.0, 0.0, 18.97], [2.56, 3.63, 18.97], [7.64, 2.63, 19.09], [6.34, 6.26, 21.07], [6.42, 3.63, 21.19], [3.86, 0.0, 21.19], [3.92, 2.82, 21.31], [7.8, 2.84, 23.24], [2.61, 3.56, 23.48], [7.7, 0.02, 23.47], [2.52, 6.2, 23.45], [3.85, 2.66, 25.67], [3.71, 0.05, 25.79], [6.47, 3.66, 25.59], [6.53, 6.51, 25.75], [2.36, 6.68, 27.64], [10.12, 14.04, 28.22], [2.44, 3.93, 27.8], [8.02, 2.17, 27.36], [8.79, 10.03, 7.62], [3.43, 0.21, 8.39], [3.5, 11.2, 8.38], [3.66, 13.82, 7.58], [7.77, 13.73, 9.97], [5.21, 7.2, 9.93], [7.67, 10.91, 10.07], [5.06, 9.84, 10.23], [3.74, 13.54, 12.16], [3.82, 10.9, 12.3], [1.26, 7.27, 12.3], [9.04, 10.09, 12.42], [5.18, 10.09, 14.4], [7.68, 10.9, 14.52], [5.12, 7.27, 14.52], [7.61, 13.53, 14.64], [8.9, 9.9, 16.63], [6.39, 14.54, 16.74], [3.82, 10.9, 16.74], [3.88, 13.72, 16.86], [7.74, 13.72, 18.85], [5.12, 7.27, 18.97], [7.68, 10.9, 18.97], [5.05, 9.9, 19.09], [3.75, 13.53, 21.07], [3.82, 10.9, 21.19], [8.98, 7.27, 21.19], [9.04, 10.09, 21.31], [5.24, 10.06, 23.18], [7.67, 10.99, 23.35], [5.13, 7.25, 23.41], [7.55, 13.6, 23.63], [8.95, 9.94, 25.35], [1.28, 7.35, 25.41], [3.88, 10.88, 25.47], [3.76, 13.68, 25.9], [7.54, 13.53, 27.89], [4.71, 7.66, 27.29], [7.96, 10.63, 27.9], [5.11, 10.19, 27.87], [4.8, 10.94, 48.42], [6.83, 14.14, 47.73], [4.9, 13.62, 47.86], [6.8, 12.31, 46.71], [4.88, 11.92, 46.79], [4.35, 0.4, 46.13], [6.81, 13.39, 44.8], [4.88, 12.63, 44.86], [4.38, 0.37, 43.51], [4.86, 11.8, 43.03], [6.81, 12.29, 42.99], [4.91, 13.54, 41.76], [6.86, 14.04, 41.72], [4.82, 10.93, 41.24], [4.91, 12.41, 39.91], [6.83, 13.19, 39.91], [4.82, 10.93, 38.58], [6.86, 14.04, 38.1], [4.91, 13.54, 38.06], [6.81, 12.29, 36.83], [4.86, 11.8, 36.79], [4.38, 0.37, 36.31], [6.81, 13.43, 34.96], [4.89, 12.65, 34.95], [4.38, 0.36, 33.56], [4.86, 11.78, 33.15], [6.82, 12.3, 33.07], [4.93, 13.56, 31.79], [6.87, 14.05, 31.82], [4.8, 10.91, 31.34], [4.9, 12.38, 30.05], [6.84, 13.12, 29.87], [4.4, 1.25, 48.42], [6.43, 4.45, 47.73], [4.5, 3.93, 47.86], [6.4, 2.62, 46.71], [4.48, 2.23, 46.79], [6.48, 5.24, 46.13], [6.41, 3.7, 44.8], [4.48, 2.94, 44.86], [6.51, 5.22, 43.51], [4.46, 2.11, 43.03], [6.41, 2.6, 42.99], [4.51, 3.85, 41.76], [6.46, 4.35, 41.72], [4.42, 1.23, 41.24], [4.51, 2.72, 39.91], [6.44, 3.5, 39.91], [4.42, 1.24, 38.58], [6.46, 4.35, 38.1], [4.51, 3.85, 38.06], [6.41, 2.6, 36.83], [4.47, 2.11, 36.79], [6.51, 5.22, 36.31], [6.42, 3.73, 34.98], [4.49, 2.94, 34.94], [6.51, 5.21, 33.65], [4.46, 2.14, 33.17], [6.42, 2.59, 33.09], [4.46, 3.86, 31.95], [6.45, 4.34, 31.8], [4.41, 1.23, 31.26], [4.52, 2.83, 30.2], [6.37, 3.45, 30.2], [8.66, 10.94, 48.42], [2.97, 14.14, 47.73], [8.76, 13.62, 47.86], [2.94, 12.31, 46.71], [8.73, 11.92, 46.79], [0.49, 0.4, 46.13], [2.95, 13.39, 44.8], [8.74, 12.63, 44.86], [0.52, 0.37, 43.51], [8.72, 11.8, 43.03], [2.95, 12.29, 42.99], [8.77, 13.54, 41.76], [3.0, 14.04, 41.72], [8.67, 10.93, 41.24], [8.77, 12.41, 39.91], [2.98, 13.19, 39.91], [8.67, 10.93, 38.58], [3.0, 14.04, 38.1], [8.77, 13.54, 38.06], [2.95, 12.29, 36.83], [8.72, 11.8, 36.79], [0.52, 0.37, 36.31], [2.96, 13.43, 34.96], [8.75, 12.66, 34.96], [0.53, 0.36, 33.57], [8.72, 11.77, 33.19], [2.96, 12.32, 33.06], [8.78, 13.58, 31.81], [3.02, 14.04, 31.79], [8.71, 10.9, 31.4], [8.84, 12.35, 30.19], [3.0, 13.18, 29.91], [6.53, 6.09, 48.42], [8.56, 9.3, 47.73], [6.63, 8.78, 47.86], [8.53, 7.47, 46.71], [6.61, 7.07, 46.79], [8.61, 10.09, 46.13], [8.54, 8.55, 44.8], [6.61, 7.78, 44.86], [8.63, 10.06, 43.51], [6.59, 6.95, 43.03], [8.54, 7.45, 42.99], [6.64, 8.7, 41.76], [8.59, 9.19, 41.72], [6.55, 6.08, 41.24], [6.64, 7.56, 39.91], [8.56, 8.35, 39.91], [6.55, 6.08, 38.58], [8.59, 9.19, 38.1], [6.64, 8.7, 38.06], [8.54, 7.45, 36.83], [6.59, 6.95, 36.79], [8.63, 10.07, 36.31], [8.53, 8.58, 35.0], [6.61, 7.8, 34.99], [8.62, 10.09, 33.71], [6.6, 6.93, 33.22], [8.54, 7.43, 33.18], [6.62, 8.73, 32.05], [8.55, 9.13, 31.89], [6.56, 6.1, 31.35], [6.63, 7.7, 30.27], [8.51, 8.27, 30.28], [0.54, 1.25, 48.42], [2.58, 4.45, 47.73], [8.36, 3.93, 47.86], [2.55, 2.62, 46.71], [0.62, 2.23, 46.79], [2.62, 5.24, 46.13], [2.55, 3.7, 44.8], [0.63, 2.94, 44.86], [2.65, 5.22, 43.51], [0.61, 2.11, 43.03], [2.56, 2.6, 42.99], [8.37, 3.85, 41.76], [2.6, 4.35, 41.72], [0.56, 1.23, 41.24], [0.65, 2.72, 39.91], [2.58, 3.5, 39.91], [0.56, 1.24, 38.58], [2.6, 4.35, 38.1], [8.37, 3.85, 38.06], [2.55, 2.6, 36.83], [0.61, 2.11, 36.79], [2.65, 5.22, 36.31], [2.55, 3.73, 34.99], [0.63, 2.93, 34.94], [2.62, 5.2, 33.62], [0.61, 2.11, 33.15], [2.55, 2.56, 33.12], [0.69, 3.86, 31.87], [2.58, 4.41, 31.92], [0.57, 1.24, 31.28], [0.58, 2.81, 30.12], [2.65, 3.4, 29.84], [2.67, 6.09, 48.42], [4.7, 9.3, 47.73], [2.77, 8.78, 47.86], [4.67, 7.47, 46.71], [2.75, 7.07, 46.79], [4.75, 10.09, 46.13], [4.68, 8.55, 44.8], [2.75, 7.78, 44.86], [4.78, 10.06, 43.51], [2.73, 6.95, 43.03], [4.68, 7.45, 42.99], [2.78, 8.7, 41.76], [4.73, 9.19, 41.72], [2.69, 6.08, 41.24], [2.78, 7.56, 39.91], [4.71, 8.35, 39.91], [2.69, 6.08, 38.58], [4.73, 9.19, 38.1], [2.78, 8.7, 38.06], [4.68, 7.45, 36.83], [2.74, 6.95, 36.79], [4.78, 10.07, 36.31], [4.7, 8.59, 34.99], [2.76, 7.8, 34.97], [4.75, 10.09, 33.66], [2.75, 7.01, 33.22], [4.67, 7.41, 33.18], [2.77, 8.68, 32.02], [4.71, 9.15, 31.86], [2.68, 6.08, 31.33], [2.73, 7.68, 30.2], [4.71, 8.2, 30.26]], "relaxed_positions_A": [[3.66, 2.76, 7.62], [8.55, 7.48, 8.39], [6.1, 3.93, 8.38], [6.26, 6.55, 7.58], [2.65, 6.46, 9.97], [2.61, 14.47, 9.93], [2.55, 3.64, 10.07], [7.66, 2.57, 10.23], [6.33, 6.27, 12.16], [6.42, 3.63, 12.3], [3.86, 0.0, 12.3], [3.92, 2.82, 12.42], [7.78, 2.82, 14.4], [2.56, 3.63, 14.52], [0.0, 0.0, 14.52], [2.48, 6.26, 14.64], [3.78, 2.63, 16.63], [8.98, 7.27, 16.74], [6.42, 3.63, 16.74], [6.48, 6.46, 16.86], [2.62, 6.46, 18.85], [0.0, 0.0, 18.97], [2.56, 3.63, 18.97], [7.64, 2.63, 19.09], [6.34, 6.26, 21.07], [6.42, 3.63, 21.19], [3.86, 0.0, 21.19], [3.92, 2.82, 21.31], [7.79, 2.86, 23.29], [2.61, 3.56, 23.49], [7.69, 0.04, 23.46], [2.51, 6.2, 23.46], [3.83, 2.67, 25.7], [3.67, 0.05, 25.76], [6.45, 3.67, 25.63], [6.53, 6.51, 25.79], [2.35, 6.73, 27.63], [10.16, 14.09, 28.23], [2.47, 4.0, 27.82], [8.14, 2.17, 27.29], [8.79, 10.03, 7.62], [3.43, 0.21, 8.39], [3.5, 11.2, 8.38], [3.66, 13.82, 7.58], [7.77, 13.73, 9.97], [5.21, 7.2, 9.93], [7.67, 10.91, 10.07], [5.06, 9.84, 10.23], [3.74, 13.54, 12.16], [3.82, 10.9, 12.3], [1.26, 7.27, 12.3], [9.04, 10.09, 12.42], [5.18, 10.09, 14.4], [7.68, 10.9, 14.52], [5.12, 7.27, 14.52], [7.61, 13.53, 14.64], [8.9, 9.9, 16.63], [6.39, 14.54, 16.74], [3.82, 10.9, 16.74], [3.88, 13.72, 16.86], [7.74, 13.72, 18.85], [5.12, 7.27, 18.97], [7.68, 10.9, 18.97], [5.05, 9.9, 19.09], [3.75, 13.53, 21.07], [3.82, 10.9, 21.19], [8.98, 7.27, 21.19], [9.04, 10.09, 21.31], [5.26, 10.04, 23.17], [7.68, 11.0, 23.35], [5.13, 7.24, 23.42], [7.54, 13.6, 23.63], [8.96, 9.96, 25.34], [1.26, 7.37, 25.37], [3.9, 10.87, 25.46], [3.75, 13.65, 25.87], [7.57, 13.57, 27.88], [4.72, 7.68, 27.3], [8.0, 10.65, 27.89], [5.14, 10.2, 27.88], [4.8, 10.92, 48.39], [6.84, 14.13, 47.7], [4.91, 13.61, 47.83], [6.81, 12.3, 46.68], [4.88, 11.91, 46.76], [4.36, 0.39, 46.1], [6.82, 13.38, 44.77], [4.89, 12.62, 44.83], [4.38, 0.36, 43.48], [4.87, 11.78, 43.0], [6.82, 12.28, 42.96], [4.92, 13.53, 41.73], [6.86, 14.02, 41.69], [4.82, 10.91, 41.22], [4.91, 12.4, 39.88], [6.84, 13.18, 39.88], [4.82, 10.91, 38.55], [6.86, 14.02, 38.07], [4.92, 13.53, 38.04], [6.82, 12.28, 36.8], [4.87, 11.79, 36.77], [4.38, 0.36, 36.28], [6.82, 13.41, 34.93], [4.9, 12.62, 34.95], [4.39, 0.34, 33.54], [4.87, 11.77, 33.13], [6.83, 12.29, 33.06], [4.94, 13.53, 31.79], [6.88, 14.02, 31.78], [4.82, 10.9, 31.33], [4.9, 12.36, 30.03], [6.84, 13.14, 29.89], [4.41, 1.23, 48.39], [6.44, 4.44, 47.7], [4.51, 3.92, 47.83], [6.41, 2.61, 46.68], [4.48, 2.22, 46.76], [6.49, 5.23, 46.1], [6.42, 3.69, 44.77], [4.49, 2.93, 44.83], [6.51, 5.21, 43.48], [4.47, 2.09, 43.0], [6.42, 2.59, 42.96], [4.52, 3.84, 41.73], [6.46, 4.33, 41.69], [4.42, 1.22, 41.22], [4.51, 2.71, 39.88], [6.44, 3.49, 39.88], [4.42, 1.22, 38.55], [6.46, 4.33, 38.07], [4.52, 3.84, 38.04], [6.42, 2.59, 36.8], [4.47, 2.1, 36.77], [6.51, 5.21, 36.28], [6.43, 3.71, 34.94], [4.5, 2.9, 34.93], [6.51, 5.19, 33.62], [4.47, 2.11, 33.14], [6.43, 2.58, 33.08], [4.48, 3.84, 31.92], [6.47, 4.32, 31.78], [4.43, 1.21, 31.26], [4.55, 2.8, 30.16], [6.39, 3.44, 30.18], [8.66, 10.92, 48.39], [2.98, 14.13, 47.7], [8.76, 13.61, 47.83], [2.95, 12.3, 46.68], [8.74, 11.91, 46.76], [0.5, 0.39, 46.1], [2.96, 13.38, 44.77], [8.75, 12.62, 44.83], [0.53, 0.36, 43.48], [8.73, 11.78, 43.0], [2.96, 12.28, 42.96], [8.77, 13.53, 41.73], [3.0, 14.02, 41.69], [8.68, 10.91, 41.22], [8.77, 12.4, 39.88], [2.98, 13.18, 39.88], [8.68, 10.91, 38.55], [3.0, 14.02, 38.07], [8.77, 13.53, 38.04], [2.96, 12.28, 36.8], [8.73, 11.79, 36.77], [0.53, 0.36, 36.28], [2.97, 13.41, 34.93], [8.76, 12.64, 34.96], [0.54, 0.35, 33.56], [8.73, 11.76, 33.16], [2.97, 12.31, 33.06], [8.79, 13.55, 31.79], [3.04, 14.02, 31.77], [8.73, 10.89, 31.39], [8.86, 12.34, 30.16], [3.01, 13.19, 29.93], [6.53, 6.08, 48.39], [8.57, 9.28, 47.7], [6.64, 8.77, 47.83], [8.54, 7.45, 46.68], [6.61, 7.06, 46.76], [8.62, 10.08, 46.1], [8.55, 8.54, 44.77], [6.62, 7.77, 44.83], [8.64, 10.05, 43.48], [6.6, 6.94, 43.0], [8.55, 7.44, 42.96], [6.65, 8.69, 41.73], [8.59, 9.18, 41.69], [6.55, 6.07, 41.22], [6.64, 7.55, 39.88], [8.57, 8.34, 39.88], [6.55, 6.07, 38.55], [8.59, 9.18, 38.07], [6.65, 8.69, 38.04], [8.55, 7.44, 36.8], [6.6, 6.94, 36.77], [8.64, 10.05, 36.28], [8.54, 8.56, 34.97], [6.62, 7.77, 34.98], [8.62, 10.08, 33.7], [6.59, 6.92, 33.19], [8.55, 7.41, 33.17], [6.63, 8.71, 32.03], [8.56, 9.12, 31.88], [6.58, 6.09, 31.33], [6.64, 7.69, 30.22], [8.52, 8.28, 30.27], [0.55, 1.23, 48.39], [2.58, 4.44, 47.7], [8.37, 3.92, 47.83], [2.55, 2.61, 46.68], [0.62, 2.22, 46.76], [2.63, 5.23, 46.1], [2.56, 3.69, 44.77], [0.63, 2.93, 44.83], [2.65, 5.21, 43.48], [0.61, 2.09, 43.0], [2.56, 2.59, 42.96], [8.38, 3.84, 41.73], [2.61, 4.33, 41.69], [0.57, 1.22, 41.22], [0.66, 2.71, 39.88], [2.58, 3.49, 39.88], [0.57, 1.22, 38.55], [2.61, 4.33, 38.07], [8.38, 3.84, 38.04], [2.56, 2.59, 36.8], [0.61, 2.1, 36.77], [2.65, 5.21, 36.28], [2.56, 3.7, 34.95], [0.64, 2.91, 34.94], [2.63, 5.18, 33.59], [0.62, 2.1, 33.12], [2.56, 2.55, 33.1], [0.7, 3.85, 31.85], [2.6, 4.37, 31.86], [0.6, 1.23, 31.28], [0.58, 2.79, 30.09], [2.66, 3.44, 29.89], [2.68, 6.08, 48.39], [4.71, 9.28, 47.7], [2.78, 8.77, 47.83], [4.68, 7.45, 46.68], [2.75, 7.06, 46.76], [4.76, 10.08, 46.1], [4.69, 8.54, 44.77], [2.76, 7.77, 44.83], [4.78, 10.05, 43.48], [2.74, 6.94, 43.0], [4.69, 7.44, 42.96], [2.79, 8.69, 41.73], [4.73, 9.18, 41.69], [2.69, 6.07, 41.22], [2.78, 7.55, 39.88], [4.71, 8.34, 39.88], [2.69, 6.07, 38.55], [4.74, 9.18, 38.07], [2.79, 8.69, 38.04], [4.69, 7.44, 36.8], [2.74, 6.94, 36.77], [4.78, 10.05, 36.28], [4.7, 8.56, 34.96], [2.76, 7.77, 34.97], [4.76, 10.08, 33.66], [2.74, 6.97, 33.18], [4.68, 7.4, 33.17], [2.78, 8.67, 32.01], [4.72, 9.13, 31.85], [2.7, 6.07, 31.33], [2.74, 7.68, 30.18], [4.72, 8.19, 30.27]], "largest_force_eV_per_A": 0.022}, "notes_on_the_results": {"warnings": ["r²SCAN all but closes ZnSnSb₂'s gap, so its edges are less sure."]}, "run_times": ["structure search with the learned potential PET-MAD and D3 (272 atoms): 758 s on 16 vCPUs (AMD EPYC).", "r²SCAN+rVV10 potentials and edges of a bulk crystal in our DFT code, 2 runs (8 to 16 atoms): 10 to 15 s each on 16 vCPUs (AMD EPYC, Intel Xeon).", "HSE06 band edges of a bulk crystal in our DFT code, 2 runs (8 to 16 atoms): 21 to 34 s each on 16 vCPUs (Intel Xeon).", "r²SCAN+rVV10 relaxation of a slab in our DFT code, 5 runs (80 to 272 atoms): 82 to 4,834 s each on 16 vCPUs (AMD EPYC, Intel Xeon).", "r²SCAN+rVV10 single point of a slab in our DFT code, 2 runs (272 atoms): 348 to 469 s each on 60 vCPUs (AMD EPYC, Intel Xeon).", "r²SCAN+rVV10 single point of a slab in our DFT code, 3 runs (80 to 192 atoms): 107 to 280 s each on 16 vCPUs (AMD EPYC, Intel Xeon)."]}